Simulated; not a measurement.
{"material": "amorphous Ge₁₂Sb₇Te₈₁", "family": "chalcogenide glasses", "design": {"Ge": 12, "As": 0, "Sb": 7, "Si": 0, "Ga": 0, "chalcogens": {"Te": 100}}, "nominal_atomic_percent": {"Ge": 12, "Sb": 7, "Te": 81.0}, "method": "One small cell of this glass, which a learned potential quenched from the melt. r²SCAN-D3 in the DFT code relaxed the atoms without spin, in a cell whose volume the potential had set, and HSE06 was run on the result. A gap lies between a cell's highest filled and lowest empty levels at Γ. The gap without tail states leaves about four orbitals per hundred atoms out of each band. The formation energy is from the elements' crystals, with no correction. The quench is many orders of magnitude faster than any real melt's, and the glass has no hydrogen or pores, so a deposited film may be denser or lighter. This composition may crystallise or unmix when it is really melted. In tests r²SCAN-D3 lowered the potential's resting cells by 20 to 75 meV/atom, so the potential's structures are approximate.", "check_against_measurements": "None of these values has been checked against measurements.", "atoms_in_the_cell": {"Ge": 10, "Sb": 4, "Te": 64}, "shows_crystalline_order": false, "formation_energy_ev_per_atom": 0.059, "r2scan_gap_ev": 0.449, "r2scan_gap_without_tail_states_ev": 0.902, "hse06_gap_ev": 0.698, "hse06_gap_without_tail_states_ev": 1.216, "relaxation": {"converged": true, "steps": 23, "energy_change_ev": -3.172, "largest_force_left_ev_per_angstrom": 0.063}, "structure_from_the_learned_potential": {"cubic_cell_side_angstrom": 14.055, "positions_angstrom": {"Ge": [[6.326, 11.406, 10.642], [13.228, 1.483, 0.487], [5.302, 0.826, 10.551], [9.717, 11.129, 4.257], [12.362, 9.513, 12.973], [5.073, 6.854, 0.795], [6.947, 8.41, 3.711], [10.189, 10.88, 9.827], [10.363, 14.053, 1.55], [1.462, 10.563, 1.051]], "Sb": [[5.035, 4.31, 4.032], [11.739, 5.62, 10.242], [5.935, 7.888, 7.677], [12.766, 11.671, 7.222]], "Te": [[10.91, 8.815, 4.52], [3.02, 2.585, 13.239], [1.813, 2.081, 3.283], [4.446, 12.471, 1.998], [0.748, 3.82, 7.123], [8.687, 7.89, 1.796], [1.1, 7.934, 1.417], [4.433, 8.061, 3.02], [12.652, 5.59, 6.968], [12.87, 4.656, 3.263], [13.68, 8.437, 10.983], [0.357, 7.96, 7.451], [12.522, 0.619, 2.864], [13.343, 10.268, 4.185], [2.274, 4.812, 3.409], [13.365, 4.116, 0.498], [5.384, 0.638, 13.13], [4.452, 9.886, 6.307], [1.659, 10.328, 11.006], [3.445, 2.458, 9.72], [2.409, 6.464, 9.382], [12.027, 12.724, 9.79], [13.493, 11.69, 13.891], [6.067, 4.508, 1.401], [7.701, 1.108, 9.569], [0.837, 13.582, 6.794], [8.352, 1.576, 2.051], [5.656, 8.928, 10.812], [10.968, 2.908, 9.818], [9.867, 10.058, 12.279], [9.714, 11.544, 1.676], [9.624, 3.665, 13.625], [10.792, 8.976, 8.128], [0.353, 4.331, 11.57], [10.67, 13.023, 5.817], [10.175, 3.544, 5.976], [13.186, 1.649, 6.44], [1.403, 0.401, 13.634], [12.345, 7.864, 0.957], [7.661, 3.941, 9.567], [4.017, 5.862, 7.21], [10.126, 4.998, 3.586], [3.833, 1.9, 7.003], [2.045, 11.787, 3.284], [7.14, 4.223, 12.329], [7.153, 10.81, 4.735], [10.449, 6.18, 12.789], [7.565, 6.709, 5.575], [7.22, 12.488, 12.854], [4.142, 12.642, 9.661], [13.48, 1.96, 10.532], [0.884, 8.02, 4.666], [3.676, 10.948, 13.803], [4.537, 5.528, 11.156], [2.128, 10.268, 8.143], [7.578, 0.419, 4.508], [5.117, 13.491, 6.997], [3.027, 6.612, 13.257], [7.477, 2.804, 6.001], [6.916, 8.299, 13.705], [11.176, 0.503, 13.17], [9.283, 6.856, 9.14], [8.013, 11.81, 8.683], [4.512, 1.493, 3.515]]}}, "structure_relaxed_by_dft": {"cubic_cell_side_angstrom": 14.055, "positions_angstrom": {"Ge": [[6.25, 11.43, 10.823], [13.083, 1.163, 0.323], [5.277, 0.95, 10.656], [9.457, 10.894, 4.5], [12.601, 9.554, 12.884], [5.276, 6.574, 0.856], [6.885, 8.286, 3.629], [10.308, 10.969, 10.06], [10.297, 13.807, 1.748], [1.468, 10.535, 1.166]], "Sb": [[4.962, 4.16, 4.095], [11.581, 5.849, 10.049], [6.453, 8.761, 7.996], [12.732, 11.514, 7.202]], "Te": [[10.542, 8.475, 4.753], [2.738, 2.557, 13.199], [1.462, 2.226, 3.707], [4.826, 11.863, 1.468], [0.355, 3.049, 7.086], [8.715, 7.969, 1.772], [1.128, 7.992, 1.589], [4.365, 7.801, 2.999], [13.031, 5.425, 7.001], [12.975, 4.584, 3.069], [0.555, 8.761, 11.378], [0.67, 7.992, 7.571], [12.571, 0.452, 2.796], [12.963, 10.119, 4.2], [2.317, 4.867, 3.286], [13.322, 3.84, 0.39], [4.919, 0.525, 13.217], [4.548, 10.48, 6.346], [1.928, 11.013, 10.573], [3.4, 2.694, 10.08], [2.897, 6.509, 9.286], [12.252, 12.612, 9.887], [13.306, 11.574, 0.31], [6.509, 4.41, 1.7], [7.708, 0.911, 9.525], [0.443, 13.58, 6.492], [8.104, 1.128, 1.991], [5.362, 9.017, 10.713], [10.725, 3.131, 9.803], [10.009, 10.06, 12.47], [9.721, 11.269, 1.909], [10.1, 3.735, 13.499], [10.826, 8.973, 8.468], [0.119, 4.834, 11.096], [10.384, 12.78, 6.132], [10.32, 3.909, 6.163], [12.284, 1.324, 6.301], [1.208, 0.179, 13.269], [12.536, 7.298, 0.216], [7.835, 3.784, 9.85], [4.893, 6.457, 7.367], [10.192, 4.394, 3.38], [4.22, 2.703, 7.309], [2.452, 11.88, 3.138], [7.407, 3.716, 12.687], [6.762, 10.882, 4.354], [10.241, 6.45, 12.642], [7.876, 7.069, 5.657], [7.027, 12.426, 13.102], [4.349, 12.893, 9.363], [13.748, 2.391, 9.96], [0.781, 8.161, 4.608], [3.417, 10.618, 13.479], [5.001, 5.822, 11.129], [1.912, 10.547, 7.693], [7.451, 0.537, 4.583], [4.379, 13.997, 6.618], [3.276, 6.144, 13.274], [7.636, 3.008, 5.896], [6.9, 8.22, 13.74], [10.756, 0.312, 13.28], [8.86, 7.133, 9.135], [8.039, 11.858, 8.958], [4.153, 1.366, 3.721]]}}, "run_times": ["a learned potential's quench at 0.5 K/ps in LAMMPS, 4 melts to a run, 4 runs (400 atoms): 3,941 to 5,256 s each on 4 vCPUs (AMD EPYC, Intel Xeon).", "a learned potential's quench of 6 small cells in LAMMPS (82 atoms): 263 s on 4 vCPUs (AMD EPYC).", "r²SCAN-D3 relaxation, 6 runs (78 to 83 atoms): 238 to 912 s each on 16 vCPUs (AMD EPYC, Intel Xeon).", "r²SCAN-D3 single point, 6 runs (78 to 83 atoms): 11 to 34 s each on 16 vCPUs (AMD EPYC, Intel Xeon).", "HSE06 single point, 6 runs (78 to 83 atoms): 42 to 105 s each on 16 vCPUs (AMD EPYC, Intel Xeon)."]}